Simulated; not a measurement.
{"material": "I-42d CuGaTe₂(110) on R-3m RbHoS₂(10-14)", "family": "junctions of semiconductors and insulators", "design": {"substrate": "RbHoS2", "film": "CuGaTe2", "fit": 1}, "method": "One abrupt interface between two stoichiometric slabs in vacuum, at 0 K, with the film strained to the substrate. Indices are on the axes of each space group's standard setting. Each crystal was relaxed beforehand in r²SCAN+rVV10 in VASP. The learned potential PET-MAD ranked its faces and endings, and with D3 chose the arrangement, and but for magnetic metals and some other magnets set the film's thinning and inner displacements and each slab's far face, which DFT holds as they are. r²SCAN+rVV10 in our DFT code (PAW, 480 eV, dipole correction) relaxed up to 6 Å on each side of the interface, and the same atoms of each slab alone, for up to three pairs of endings. The values are those of the pair with the highest work of separation less the cost of its two cuts, which is the potential's less what the bare slabs gain in DFT. Band edges are those of the unstrained bulk crystals in HSE06, plus any spin–orbit shift from r²SCAN in VASP, lined up by the atoms' potentials in each slab's middle, and followed to the interface along any field there.", "check_against_measurements": {"summary": "The valence offsets were compared with published measurements on 103 pairs, whatever face was measured, and the conduction offsets on 40, many of them derived from measured gaps. They were 0.91 and 0.93 eV off (root mean square). Half of the valence offsets were within 0.38 eV, but 19 missed by over 1 eV, and the worst by 3.9 eV. Sorted afterwards, those with a face that is said to be made neutral by a partly filled plane, or with a warning of a field, did no better than predicting no change, and those with a gap of over 6 eV were about 1.2 eV off. The work and the dipole are unchecked. About a fifth of the library was added after this comparison: most of its magnets, ordered alloys and semimetals, every crystal of over 24 atoms, and those with Pr, Nd or a noble gas.", "properties": {"valence offset": {"bar": "missed, with a mean error in a change of 0.92 eV, against a bar of 0.35 and 1.76 for predicting no change", "least_change_taken_as_resolved": "0.95 eV"}, "conduction offset": {"bar": "missed, with a mean error in a change of 0.70 eV, against a bar of 0.35 and 1.42 for predicting no change", "least_change_taken_as_resolved": "0.95 eV"}}}, "known_limit": "Where our DFT code holds a lanthanide's 4f shell in the core, it uses pslibrary's PAW files with an added f projector. That projector was set by agreement with VASP, so a repeat in VASP isn't wholly independent. Our DFT code often warns that a k-mesh, which is shifted off Γ, lacks the crystal's symmetry. For 107 bulk crystals with that warning, the HSE06 gaps were within 0.1 eV of VASP's. Its effect on the slabs is untested.", "warnings": ["The 4f electrons of Ho are held in the core, as for a trivalent atom, by pslibrary's PAW files with an added f projector that was set by agreement with VASP.", "Nothing tests how far the two crystals would react in time, or whether this interface could be grown. Other faces, endings or oxygen contents can give very different values."], "substrate": {"formula": "RbHoS2", "space_group": "R-3m", "lattice_lengths_A": [4.022, 4.022, 22.815], "face": "(10-14)", "cells_in_the_ending": 1, "outer_planes_before_relaxing": "RbHoS, S at 0.5 Å, RbHoS at 3.1 Å", "on_the_relaxed_bare_face": "each element's outermost atom lies at a depth of 0.0 Å for Rb, 0.1 Å for S and 0.5 Å for Ho", "hse06_gap_eV": 3.16, "r2scan_rvv10_gap_without_spin_orbit_coupling_eV": 2.62, "spin_orbit_coupling_included": true, "bare_ionisation_energy_eV": 5.15, "bare_electron_affinity_eV": 2.0}, "film": {"formula": "CuGaTe2", "space_group": "I-42d", "lattice_lengths_A": [6.003, 6.003, 11.971], "face": "(110)", "cells_in_the_ending": 1, "outer_planes_before_relaxing": "CuGaTe₂, CuGaTe₂ at 2.2 Å", "on_the_relaxed_bare_face": "each element's outermost atom lies at a depth of 0.0 Å for Te, 0.8 Å for Cu and 0.8 Å for Ga", "note": "The lattice lengths are the unstrained crystal's, and the bare levels the strained film's.", "hse06_gap_eV": 1.2, "r2scan_rvv10_gap_without_spin_orbit_coupling_eV": 0.78, "spin_orbit_coupling_included": true, "bare_ionisation_energy_eV": 4.99, "bare_electron_affinity_eV": 3.79}, "fit": "2 cells of CuGaTe₂(110) on 3 of RbHoS₂(10-14), with [1-10] along [20-2-1], in 107.5 Å² and 172 atoms; the film is strained by +5.0% and +0.8% in the plane and −1.3% along its normal", "values": {"valence_offset_eV": 1.4, "conduction_offset_eV": -0.55, "work_of_separation_J_per_m2": 0.45, "shortest_distance_across_A": 2.25, "interface_dipole_eV": 1.24, "alignment": "straddling (type I), with the lower conduction edge in CuGaTe₂ and the higher valence edge in CuGaTe₂"}, "standard_errors": {}, "definitions": {"valence_offset_eV": "The film's valence edge less the substrate's.", "conduction_offset_eV": "The film's conduction edge less the substrate's.", "work_of_separation_J_per_m2": "The energy to part the interface into two relaxed slabs, with the film still strained.", "shortest_distance_across_A": "The shortest distance between an atom of the substrate and one of the film.", "interface_dipole_eV": "How far joining raises the film's levels against the substrate's, from where a common vacuum level puts them."}, "search": ["the learned potential PET-MAD, with D3's dispersion, relaxed 32 placings, and has a work of separation of 0.47 J/m² for this one", "RbHoS₂ ends, before relaxing and in one cell of its face, in RbHoS, S at 0.5 Å, RbHoS at 3.1 Å", "CuGaTe₂ ends, before relaxing and in one cell of its face, in CuGaTe₂, CuGaTe₂ at 2.2 Å", "the potential has no spin, and was given Y in place of Ho"], "other_endings": [], "bonding": "shortest distance across 2.25 Å (Cu–S, the film's atom first); contacts within 1.17 times their covalent radii and 0.7 Å of both atoms' shortest: Cu–S 0.9 per nm² at 2.25 Å, Ga–S 0.9 per nm² at 2.35 Å, Te–Ho 1.9 per nm² at 3.18–3.25 Å, Te–Rb 3.7 per nm² at 3.34–4.01 Å, Cu–Rb 0.9 per nm² at 3.78 Å", "structure": {"cell_A": [[0.0, 8.911, 0.0], [-12.067, 0.0, 0.0], [0.0, 0.0, 56.0]], "symbols": "S Rb Ho S S Rb Ho S S Rb Ho S S Rb Ho S S Rb Ho S S Rb Ho S S Rb Ho S S Rb Ho S S Rb Ho S S Rb Ho S S Rb Ho S S Rb Ho S S Rb Ho S S Rb Ho S S Rb Ho S S Rb Ho S S Rb Ho S S Rb Ho S S Rb Ho S S Rb Ho S S Rb Ho S Te Cu Ga Te Te Cu Ga Te Te Cu Ga Te Te Cu Ga Te Te Cu Ga Te Te Cu Ga Te Te Cu Ga Te Te Cu Ga Te Te Cu Ga Te Te Cu Ga Te Te Cu Ga Te Te Cu Ga Te Te Cu Ga Te Te Cu Ga Te Te Cu Ga Te Te Cu Ga Te Te Cu Ga Te Te Cu Ga Te Te Cu Ga Te Te Cu Ga Te Te Cu Ga Te Te Cu Ga Te", "substrate_atoms": 84, "positions_from_the_learned_potential_A": [[-6.03, 0.57, 6.85], [-4.02, 6.81, 6.8], [-4.02, 2.3, 7.28], [-6.03, 4.21, 7.27], [-4.02, 2.39, 9.93], [-6.03, 8.68, 10.03], [-6.03, 4.3, 10.03], [-4.02, 6.14, 10.25], [-6.03, 4.25, 12.82], [-4.02, 1.65, 13.05], [-4.02, 6.1, 13.05], [-6.03, 7.96, 13.27], [-4.02, 6.06, 15.79], [-6.03, 3.46, 16.02], [-6.03, 7.92, 16.02], [-4.02, 0.86, 16.25], [-6.03, 7.88, 18.76], [-4.02, 5.28, 18.99], [-4.02, 0.82, 18.99], [-6.03, 2.68, 19.22], [-4.04, 0.77, 21.75], [-6.01, 7.1, 22.07], [-6.03, 2.66, 22.0], [-4.03, 4.51, 22.19], [-6.01, 2.59, 24.76], [-7.97, 0.01, 24.92], [-3.93, 4.45, 24.94], [-6.0, 6.19, 25.58], [-2.01, 0.57, 6.85], [-12.06, 6.81, 6.8], [-0.0, 2.3, 7.28], [-2.01, 4.21, 7.27], [-12.07, 2.39, 9.93], [-2.01, 8.68, 10.03], [-2.01, 4.3, 10.03], [-0.0, 6.14, 10.25], [-2.01, 4.25, 12.82], [-0.0, 1.65, 13.05], [-0.0, 6.1, 13.05], [-2.01, 7.96, 13.27], [-0.0, 6.06, 15.79], [-2.01, 3.46, 16.02], [-2.01, 7.92, 16.02], [-0.0, 0.86, 16.25], [-2.01, 7.88, 18.76], [-0.0, 5.28, 18.99], [-0.0, 0.82, 18.99], [-2.01, 2.68, 19.22], [-12.06, 0.78, 21.75], [-1.98, 7.13, 21.98], [-2.02, 2.6, 21.96], [-12.05, 4.51, 22.14], [-1.98, 2.53, 24.67], [-4.04, 8.89, 24.92], [-0.1, 4.43, 24.77], [-1.97, 6.28, 25.08], [-10.05, 0.57, 6.85], [-8.04, 6.81, 6.8], [-8.05, 2.3, 7.28], [-10.06, 4.21, 7.27], [-8.04, 2.39, 9.93], [-10.05, 8.68, 10.03], [-10.06, 4.3, 10.03], [-8.05, 6.14, 10.25], [-10.06, 4.25, 12.82], [-8.04, 1.65, 13.05], [-8.04, 6.1, 13.05], [-10.06, 7.96, 13.27], [-8.04, 6.06, 15.79], [-10.06, 3.46, 16.02], [-10.06, 7.92, 16.02], [-8.04, 0.86, 16.25], [-10.06, 7.88, 18.76], [-8.04, 5.28, 18.99], [-8.04, 0.82, 18.99], [-10.06, 2.68, 19.22], [-8.03, 0.77, 21.76], [-10.11, 7.16, 22.11], [-10.06, 2.61, 22.0], [-8.05, 4.56, 22.3], [-10.09, 2.6, 24.74], [-0.08, 0.14, 25.96], [-8.01, 4.36, 25.01], [-10.2, 6.24, 25.5], [-8.94, 4.13, 48.97], [-10.0, 6.45, 48.35], [-10.02, 1.78, 48.34], [-8.89, 8.57, 49.2], [-0.0, 6.3, 46.89], [-7.61, 8.62, 46.96], [-1.4, 8.58, 46.83], [-6.07, 6.44, 46.79], [-9.04, 8.59, 44.81], [-10.47, 1.89, 44.77], [-10.5, 6.33, 44.76], [-9.02, 4.07, 44.69], [-6.01, 6.29, 42.71], [-7.46, 4.1, 42.66], [-1.44, 4.1, 42.66], [-12.05, 6.37, 42.61], [-9.03, 4.14, 40.61], [-10.47, 6.33, 40.56], [-10.49, 1.87, 40.56], [-9.02, 8.51, 40.51], [-12.05, 6.29, 38.52], [-1.42, 4.1, 38.47], [-7.47, 4.1, 38.47], [-6.01, 6.37, 38.42], [-9.03, 8.6, 36.43], [-10.47, 1.88, 36.37], [-10.49, 6.33, 36.38], [-9.02, 4.06, 36.32], [-6.01, 6.29, 34.33], [-7.46, 4.1, 34.28], [-1.44, 4.1, 34.28], [-12.05, 6.37, 34.23], [-9.09, 4.19, 32.28], [-10.59, 6.33, 32.08], [-10.51, 1.91, 32.18], [-9.11, 8.52, 32.2], [-11.97, 6.3, 29.86], [-7.47, 8.49, 30.26], [-7.43, 4.15, 30.25], [-6.01, 6.38, 30.0], [-8.82, 8.64, 28.13], [-10.13, 1.81, 28.6], [-10.07, 6.4, 27.83], [-8.9, 3.99, 28.09], [-2.91, 8.59, 48.97], [-3.97, 1.99, 48.35], [-3.98, 6.24, 48.34], [-2.85, 4.11, 49.2], [-6.03, 1.84, 46.89], [-1.58, 4.16, 46.96], [-7.43, 4.13, 46.83], [-0.04, 1.98, 46.79], [-3.01, 4.14, 44.81], [-4.43, 6.34, 44.77], [-4.47, 1.87, 44.76], [-2.99, 8.53, 44.69], [-12.05, 1.83, 42.71], [-1.42, 8.56, 42.66], [-7.47, 8.56, 42.66], [-6.01, 1.92, 42.61], [-3.0, 8.6, 40.61], [-4.44, 1.88, 40.56], [-4.46, 6.33, 40.56], [-2.99, 4.06, 40.51], [-6.01, 1.83, 38.52], [-7.46, 8.56, 38.47], [-1.44, 8.56, 38.47], [-12.05, 1.92, 38.42], [-3.0, 4.14, 36.43], [-4.44, 6.33, 36.37], [-4.46, 1.87, 36.38], [-2.99, 8.51, 36.32], [-12.05, 1.83, 34.33], [-1.42, 8.56, 34.28], [-7.47, 8.56, 34.28], [-6.01, 1.92, 34.23], [-2.96, 8.58, 32.26], [-4.37, 1.88, 32.21], [-4.45, 6.33, 32.16], [-2.97, 4.09, 32.12], [-6.12, 1.81, 30.3], [-1.46, 4.23, 30.03], [-1.39, 8.52, 30.12], [-0.09, 1.97, 30.07], [-3.12, 4.21, 27.98], [-5.1, 5.85, 27.6], [-4.09, 1.99, 28.74], [-3.13, 8.59, 28.17]], "relaxed_positions_A": [[-6.03, 0.57, 6.85], [-4.02, 6.81, 6.8], [-4.02, 2.3, 7.28], [-6.03, 4.21, 7.27], [-4.02, 2.39, 9.93], [-6.03, 8.68, 10.03], [-6.03, 4.3, 10.03], [-4.02, 6.14, 10.25], [-6.03, 4.25, 12.82], [-4.02, 1.65, 13.05], [-4.02, 6.1, 13.05], [-6.03, 7.96, 13.27], [-4.02, 6.06, 15.79], [-6.03, 3.46, 16.02], [-6.03, 7.92, 16.02], [-4.02, 0.86, 16.25], [-6.03, 7.88, 18.76], [-4.02, 5.28, 18.99], [-4.02, 0.82, 18.99], [-6.03, 2.68, 19.22], [-4.05, 0.78, 21.73], [-6.01, 7.1, 22.05], [-6.03, 2.65, 21.98], [-4.03, 4.5, 22.18], [-6.01, 2.59, 24.73], [-7.98, 0.0, 24.88], [-3.93, 4.45, 24.9], [-6.0, 6.15, 25.55], [-2.01, 0.57, 6.85], [-12.06, 6.81, 6.8], [-0.0, 2.3, 7.28], [-2.01, 4.21, 7.27], [-12.07, 2.39, 9.93], [-2.01, 8.68, 10.03], [-2.01, 4.3, 10.03], [-0.0, 6.14, 10.25], [-2.01, 4.25, 12.82], [0.0, 1.65, 13.05], [0.0, 6.1, 13.05], [-2.01, 7.96, 13.27], [0.0, 6.06, 15.79], [-2.01, 3.46, 16.02], [-2.01, 7.92, 16.02], [0.0, 0.86, 16.25], [-2.01, 7.88, 18.76], [0.0, 5.28, 18.99], [0.0, 0.82, 18.99], [-2.01, 2.68, 19.22], [-12.06, 0.79, 21.74], [-1.98, 7.13, 21.98], [-2.02, 2.59, 21.94], [-12.05, 4.5, 22.13], [-1.98, 2.54, 24.63], [-4.04, 8.88, 24.91], [-0.11, 4.41, 24.73], [-1.98, 6.25, 25.06], [-10.05, 0.57, 6.85], [-8.04, 6.81, 6.8], [-8.05, 2.3, 7.28], [-10.06, 4.21, 7.27], [-8.04, 2.39, 9.93], [-10.05, 8.68, 10.03], [-10.06, 4.3, 10.03], [-8.05, 6.14, 10.25], [-10.06, 4.25, 12.82], [-8.04, 1.65, 13.05], [-8.04, 6.1, 13.05], [-10.06, 7.96, 13.27], [-8.04, 6.06, 15.79], [-10.06, 3.46, 16.02], [-10.06, 7.92, 16.02], [-8.04, 0.86, 16.25], [-10.06, 7.88, 18.76], [-8.04, 5.28, 18.99], [-8.04, 0.82, 18.99], [-10.06, 2.68, 19.22], [-8.03, 0.79, 21.74], [-10.11, 7.17, 22.1], [-10.06, 2.6, 21.98], [-8.06, 4.54, 22.29], [-10.09, 2.61, 24.71], [-0.08, 0.13, 25.92], [-8.0, 4.35, 24.96], [-10.2, 6.21, 25.48], [-8.93, 4.15, 48.96], [-9.99, 6.46, 48.34], [-10.01, 1.8, 48.33], [-8.88, 8.58, 49.19], [0.01, 6.31, 46.88], [-7.61, 8.63, 46.95], [-1.39, 8.6, 46.81], [-6.06, 6.45, 46.78], [-9.03, 8.61, 44.79], [-10.46, 1.9, 44.76], [-10.5, 6.34, 44.74], [-9.01, 4.09, 44.68], [-6.01, 6.3, 42.7], [-7.45, 4.12, 42.64], [-1.43, 4.12, 42.65], [-12.04, 6.38, 42.59], [-9.03, 4.16, 40.6], [-10.47, 6.35, 40.55], [-10.48, 1.89, 40.55], [-9.02, 8.53, 40.5], [-12.04, 6.3, 38.51], [-1.42, 4.12, 38.45], [-7.47, 4.12, 38.46], [-6.01, 6.38, 38.4], [-9.03, 8.61, 36.41], [-10.47, 1.89, 36.36], [-10.48, 6.34, 36.36], [-9.02, 4.07, 36.31], [-6.01, 6.3, 34.32], [-7.45, 4.12, 34.27], [-1.43, 4.12, 34.27], [-12.04, 6.38, 34.22], [-9.07, 4.19, 32.27], [-10.57, 6.33, 32.07], [-10.5, 1.91, 32.16], [-9.1, 8.51, 32.19], [-11.96, 6.28, 29.86], [-7.48, 8.48, 30.25], [-7.41, 4.15, 30.23], [-6.01, 6.38, 29.98], [-8.81, 8.64, 28.11], [-10.11, 1.78, 28.63], [-10.05, 6.37, 27.81], [-8.88, 3.95, 28.06], [-2.9, 8.6, 48.96], [-3.96, 2.01, 48.34], [-3.98, 6.25, 48.33], [-2.85, 4.13, 49.19], [-6.03, 1.85, 46.88], [-1.57, 4.18, 46.95], [-7.42, 4.14, 46.81], [-0.03, 2.0, 46.78], [-3.0, 4.15, 44.79], [-4.43, 6.36, 44.76], [-4.46, 1.88, 44.74], [-2.98, 8.54, 44.68], [-12.04, 1.85, 42.7], [-1.42, 8.57, 42.64], [-7.47, 8.57, 42.65], [-6.01, 1.93, 42.59], [-2.99, 8.61, 40.6], [-4.43, 1.89, 40.55], [-4.45, 6.34, 40.55], [-2.98, 4.07, 40.5], [-6.01, 1.85, 38.51], [-7.45, 8.57, 38.45], [-1.43, 8.57, 38.46], [-12.04, 1.93, 38.4], [-2.99, 4.16, 36.41], [-4.43, 6.35, 36.36], [-4.45, 1.89, 36.36], [-2.98, 8.53, 36.31], [-12.04, 1.85, 34.32], [-1.42, 8.57, 34.27], [-7.47, 8.57, 34.27], [-6.01, 1.93, 34.22], [-2.96, 8.58, 32.25], [-4.38, 1.87, 32.19], [-4.44, 6.34, 32.15], [-2.97, 4.09, 32.11], [-6.12, 1.81, 30.29], [-1.48, 4.23, 30.01], [-1.38, 8.51, 30.11], [-0.09, 1.97, 30.05], [-3.12, 4.2, 27.95], [-5.11, 5.81, 27.58], [-4.09, 2.0, 28.72], [-3.13, 8.58, 28.17]], "largest_force_eV_per_A": 0.027}, "run_times": ["structure search with the learned potential PET-MAD and D3 (172 atoms): 223 s on 16 vCPUs (AMD EPYC).", "r²SCAN+rVV10 potentials and edges of a bulk crystal in our DFT code, 2 runs (4 to 8 atoms): 5 to 8 s each on 16 vCPUs (AMD EPYC).", "HSE06 band edges of a bulk crystal in our DFT code (4 atoms): 28 s on 16 vCPUs (Intel Xeon).", "HSE06 band edges of a bulk crystal in our DFT code (8 atoms): 24 s on 16 vCPUs (Intel Xeon).", "r²SCAN+rVV10 relaxation of a slab in our DFT code, 3 runs (84 to 172 atoms): 85 to 496 s each on 16 vCPUs (AMD EPYC, Intel Xeon).", "r²SCAN+rVV10 single point of a slab in our DFT code, 3 runs (84 to 172 atoms): 65 to 640 s each on 16 vCPUs (AMD EPYC, Intel Xeon)."]}